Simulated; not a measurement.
{"material": "R3m InSe(0001) on P4mm BaTiO₃(100)", "family": "junctions of semiconductors and insulators", "design": {"substrate": "BaTiO3", "film": "InSe R3m", "fit": 1}, "method": "One abrupt interface between two stoichiometric slabs in vacuum, at 0 K, with the film strained to the substrate. Indices are on the axes of each space group's standard setting. Each crystal was relaxed beforehand in r²SCAN+rVV10 in VASP. The learned potential PET-MAD ranked its faces and endings, and with D3 chose the arrangement, and but for magnetic metals and some other magnets set the film's thinning and inner displacements and each slab's far face, which DFT holds as they are. r²SCAN+rVV10 in our DFT code (PAW, 480 eV, dipole correction) relaxed up to 6 Å on each side of the interface, and the same atoms of each slab alone, for up to three pairs of endings. The values are those of the pair with the highest work of separation less the cost of its two cuts, which is the potential's less what the bare slabs gain in DFT. Band edges are those of the unstrained bulk crystals in HSE06, plus any spin–orbit shift from r²SCAN in VASP, lined up by the atoms' potentials in each slab's middle, and followed to the interface along any field there.", "check_against_measurements": {"summary": "The valence offsets were compared with published measurements on 103 pairs, whatever face was measured, and the conduction offsets on 40, many of them derived from measured gaps. They were 0.91 and 0.93 eV off (root mean square). Half of the valence offsets were within 0.38 eV, but 19 missed by over 1 eV, and the worst by 3.9 eV. Sorted afterwards, those with a face that is said to be made neutral by a partly filled plane, or with a warning of a field, did no better than predicting no change, and those with a gap of over 6 eV were about 1.2 eV off. The work and the dipole are unchecked. About a fifth of the library was added after this comparison: most of its magnets, ordered alloys and semimetals, every crystal of over 24 atoms, and those with Pr, Nd or a noble gas.", "properties": {"valence offset": {"bar": "missed, with a mean error in a change of 0.92 eV, against a bar of 0.35 and 1.76 for predicting no change", "least_change_taken_as_resolved": "0.95 eV"}, "conduction offset": {"bar": "missed, with a mean error in a change of 0.70 eV, against a bar of 0.35 and 1.42 for predicting no change", "least_change_taken_as_resolved": "0.95 eV"}}}, "known_limit": "Our DFT code often warns that a k-mesh, which is shifted off Γ, lacks the crystal's symmetry. For 107 bulk crystals with that warning, the HSE06 gaps were within 0.1 eV of VASP's. Its effect on the slabs is untested.", "warnings": ["Nothing tests how far the two crystals would react in time, or whether this interface could be grown. Other faces, endings or oxygen contents can give very different values."], "substrate": {"formula": "BaTiO3", "space_group": "P4mm", "lattice_lengths_A": [3.976, 3.976, 4.038], "face": "(100)", "cells_in_the_ending": 1, "outer_planes_before_relaxing": "TiO₂, BaO at 2.0 Å", "on_the_relaxed_bare_face": "each element's outermost atom lies at a depth of 0.0 Å for O, 0.1 Å for Ti and 1.9 Å for Ba", "hse06_gap_eV": 3.28, "r2scan_rvv10_gap_without_spin_orbit_coupling_eV": 2.21, "spin_orbit_coupling_included": true, "bare_ionisation_energy_eV": 7.45, "bare_electron_affinity_eV": 4.17}, "film": {"formula": "InSe", "space_group": "R3m", "lattice_lengths_A": [4.022, 4.022, 25.297], "face": "(0001)", "cells_in_the_ending": 1, "outer_planes_before_relaxing": "Se, In at 1.3 Å", "on_the_relaxed_bare_face": "each element's outermost atom lies at a depth of 0.0 Å for Se and 1.3 Å for In", "note": "The lattice lengths are the unstrained crystal's, and the bare levels the strained film's.", "hse06_gap_eV": 1.12, "r2scan_rvv10_gap_without_spin_orbit_coupling_eV": 0.8, "spin_orbit_coupling_included": true, "bare_ionisation_energy_eV": 5.63, "bare_electron_affinity_eV": 4.51}, "fit": "6 cells of InSe(0001) on 5 of BaTiO₃(100), with [1-210] along [010], in 80.3 Å² and 197 atoms; the film is strained by −1.1% and −3.4% in the plane and +1.7% along its normal", "values": {"valence_offset_eV": 1.57, "conduction_offset_eV": -0.6, "work_of_separation_J_per_m2": 0.33, "shortest_distance_across_A": 3.08, "interface_dipole_eV": -0.25, "alignment": "straddling (type I), with the lower conduction edge in InSe and the higher valence edge in InSe"}, "standard_errors": {"work_of_separation_J_per_m2": 0.01, "valence_offset_eV": 1.3, "conduction_offset_eV": 1.3, "interface_dipole_eV": 0.5, "shortest_distance_across_A": 0.1}, "definitions": {"valence_offset_eV": "The film's valence edge less the substrate's.", "conduction_offset_eV": "The film's conduction edge less the substrate's.", "work_of_separation_J_per_m2": "The energy to part the interface into two relaxed slabs, with the film still strained.", "shortest_distance_across_A": "The shortest distance between an atom of the substrate and one of the film.", "interface_dipole_eV": "How far joining raises the film's levels against the substrate's, from where a common vacuum level puts them.", "standard_errors": "Rough allowances for tied endings, a field in a slab, charge in r²SCAN's bands or a semimetal's gap on the k-mesh. They aren't statistical, and leave out the method's own error."}, "search": ["the learned potential PET-MAD, with D3's dispersion, relaxed 32 placings of 2 pairs of endings, and has a work of separation of 0.39 J/m² for this one", "BaTiO₃ ends, before relaxing and in one cell of its face, in TiO₂, BaO at 2.0 Å", "InSe ends, before relaxing and in one cell of its face, in Se, In at 1.3 Å"], "other_endings": ["in the same DFT with BaTiO₃ ending in BaO, TiO₂ at 2.0 Å, which ranks 0.01 J/m² behind: valence offset −1.04 eV, conduction offset −3.20 eV, dipole +0.75 eV and work of separation 0.32 J/m², with a bare ionisation energy of 3.83 eV for BaTiO₃ and Se–O nearest across (its joined cell's furthest atom, of Ba, moved 0.11 Å; less sure, for a field in a slab and charge in r²SCAN's own bands)", "another pair of endings ties with the first, in this ranking or in the potential's alone, so its values could have come first"], "bonding": "shortest distance across 3.08 Å (Se–Ti, the film's atom first); contacts within 1.17 times their covalent radii and 0.7 Å of both atoms' shortest: Se–Ti 2.5 per nm² at 3.08–3.11 Å", "structure": {"cell_A": [[3.976, 0.0, 0.0], [0.0, 20.19, 0.0], [0.0, 0.0, 57.6]], "symbols": "Ba O Ti O O Ba O Ti O O Ba O Ti O O Ba O Ti O O Ba O Ti O O Ba O Ti O O Ba O Ti O O Ba O Ti O O Ba O Ti O O Ba O Ti O O Ba O Ti O O Ba O Ti O O Ba O Ti O O Ba O Ti O O Ba O Ti O O Ba O Ti O O Ba O Ti O O Ba O Ti O O Ba O Ti O O Ba O Ti O O Ba O Ti O O Ba O Ti O O Ba O Ti O O Ba O Ti O O Ba O Ti O O Se In In Se Se In In Se Se In In Se Se In In Se Se In In Se Se In In Se Se In In Se Se In In Se Se In In Se Se In In Se Se In In Se Se In In Se Se In In Se Se In In Se Se In In Se Se In In Se Se In In Se Se In In Se", "substrate_atoms": 125, "positions_from_the_learned_potential_A": [[0.01, 0.02, 7.15], [1.98, 1.97, 7.1], [2.0, 2.07, 9.0], [1.99, 3.97, 9.01], [3.97, 1.98, 9.02], [0.0, 0.01, 11.06], [1.99, 1.97, 11.04], [1.99, 2.09, 13.02], [1.99, 3.95, 13.02], [0.0, 1.97, 13.02], [0.0, 0.01, 15.0], [1.99, 1.97, 15.0], [1.99, 2.09, 16.99], [1.99, 3.95, 16.99], [0.0, 1.97, 16.99], [0.0, 0.01, 18.98], [1.99, 1.97, 18.98], [1.91, 2.1, 20.97], [2.01, 3.94, 20.96], [0.05, 1.97, 20.97], [3.96, 0.02, 23.03], [2.01, 1.97, 22.97], [1.9, 2.09, 24.89], [2.02, 3.89, 24.98], [0.09, 1.93, 24.99], [0.01, 4.06, 7.15], [1.98, 6.01, 7.1], [2.0, 6.11, 9.0], [1.99, 8.01, 9.01], [3.97, 6.02, 9.02], [0.0, 4.05, 11.06], [1.99, 6.01, 11.04], [1.99, 6.13, 13.02], [1.99, 7.99, 13.02], [0.0, 6.01, 13.02], [0.0, 4.05, 15.0], [1.99, 6.01, 15.0], [1.99, 6.13, 16.99], [1.99, 7.99, 16.99], [0.0, 6.01, 16.99], [0.0, 4.05, 18.98], [1.99, 6.01, 18.98], [1.91, 6.13, 20.95], [2.0, 7.97, 20.96], [0.05, 5.99, 20.96], [3.95, 4.03, 23.05], [2.0, 5.97, 22.95], [1.9, 6.15, 24.82], [1.99, 7.94, 24.84], [0.07, 5.99, 24.94], [0.01, 8.1, 7.15], [1.98, 10.04, 7.1], [2.0, 10.15, 9.0], [1.99, 12.04, 9.01], [3.97, 10.06, 9.02], [0.0, 8.09, 11.06], [1.99, 10.05, 11.04], [1.99, 10.16, 13.02], [1.99, 12.03, 13.02], [0.0, 10.05, 13.02], [0.0, 8.09, 15.0], [1.99, 10.05, 15.0], [1.99, 10.16, 16.99], [1.99, 12.03, 16.99], [0.0, 10.05, 16.99], [0.0, 8.09, 18.98], [1.99, 10.05, 18.98], [1.92, 10.19, 20.95], [2.01, 12.02, 20.96], [0.05, 10.05, 20.96], [3.96, 8.09, 23.0], [2.0, 10.06, 22.94], [2.09, 10.16, 24.82], [2.01, 11.95, 24.95], [3.93, 9.98, 24.93], [0.01, 12.13, 7.15], [1.98, 14.08, 7.1], [2.0, 14.19, 9.0], [1.99, 16.08, 9.01], [3.97, 14.09, 9.02], [0.0, 12.13, 11.06], [1.99, 14.09, 11.04], [1.99, 14.2, 13.02], [1.99, 16.07, 13.02], [0.0, 14.09, 13.02], [0.0, 12.13, 15.0], [1.99, 14.09, 15.0], [1.99, 14.2, 16.99], [1.99, 16.07, 16.99], [0.0, 14.09, 16.99], [0.0, 12.13, 18.98], [1.99, 14.09, 18.98], [1.92, 14.21, 20.96], [1.99, 16.04, 20.96], [0.05, 14.07, 20.97], [0.01, 12.15, 23.06], [2.02, 14.09, 22.98], [1.91, 14.26, 24.89], [2.02, 16.06, 24.92], [0.1, 14.08, 25.0], [0.01, 16.17, 7.15], [1.98, 18.12, 7.1], [2.0, 18.23, 9.0], [1.99, 20.12, 9.01], [3.97, 18.13, 9.02], [0.0, 16.17, 11.06], [1.99, 18.12, 11.04], [1.99, 18.24, 13.02], [1.99, 20.1, 13.02], [0.0, 18.13, 13.02], [0.0, 16.16, 15.0], [1.99, 18.13, 15.0], [1.99, 18.24, 16.99], [1.99, 20.1, 16.99], [0.0, 18.13, 16.99], [0.0, 16.16, 18.98], [1.99, 18.13, 18.98], [2.04, 18.27, 20.94], [2.0, 20.1, 20.96], [3.96, 18.12, 20.95], [3.95, 16.16, 22.99], [1.99, 18.12, 22.91], [1.89, 18.23, 24.79], [2.02, 20.02, 24.93], [0.07, 18.08, 24.84], [2.15, 10.22, 50.5], [0.16, 9.12, 49.18], [0.15, 9.12, 46.39], [0.15, 6.86, 45.07], [0.15, 9.11, 41.92], [2.14, 8.0, 40.6], [2.14, 8.0, 37.82], [0.15, 9.1, 36.5], [2.14, 7.98, 33.35], [0.15, 6.88, 32.03], [2.14, 10.26, 29.26], [2.15, 7.98, 27.97], [0.16, 13.59, 50.5], [2.15, 12.49, 49.18], [2.14, 12.48, 46.39], [2.14, 10.22, 45.07], [2.14, 12.47, 41.92], [0.15, 11.37, 40.6], [0.15, 11.36, 37.82], [2.14, 12.46, 36.5], [0.15, 11.35, 33.35], [2.14, 10.25, 32.04], [0.16, 13.57, 29.25], [0.15, 11.33, 27.92], [2.15, 16.95, 50.5], [0.16, 15.85, 49.18], [0.15, 15.85, 46.39], [0.15, 13.59, 45.07], [0.15, 15.84, 41.92], [2.14, 14.73, 40.6], [2.14, 14.72, 37.82], [0.15, 15.83, 36.5], [2.14, 14.71, 33.35], [0.15, 13.61, 32.03], [2.15, 16.97, 29.25], [2.14, 14.68, 27.95], [0.16, 0.13, 50.5], [2.15, 19.22, 49.18], [2.14, 19.21, 46.39], [2.14, 16.95, 45.07], [2.14, 19.2, 41.92], [0.15, 18.1, 40.6], [0.15, 18.09, 37.82], [2.14, 19.19, 36.5], [0.15, 18.08, 33.35], [2.14, 16.97, 32.03], [0.16, 0.18, 29.21], [0.16, 18.08, 27.94], [2.15, 3.49, 50.5], [0.16, 2.39, 49.18], [0.15, 2.39, 46.39], [0.15, 0.13, 45.07], [0.15, 2.38, 41.92], [2.14, 1.27, 40.6], [2.14, 1.27, 37.82], [0.15, 2.37, 36.5], [2.14, 1.26, 33.35], [0.15, 0.16, 32.02], [2.14, 3.56, 29.26], [2.14, 1.31, 27.91], [0.16, 6.86, 50.5], [2.15, 5.76, 49.18], [2.14, 5.75, 46.39], [2.14, 3.49, 45.07], [2.14, 5.74, 41.92], [0.15, 4.64, 40.6], [0.15, 4.63, 37.82], [2.14, 5.73, 36.5], [0.15, 4.62, 33.35], [2.14, 3.52, 32.03], [0.16, 6.88, 29.26], [0.15, 4.63, 27.94]], "relaxed_positions_A": [[0.01, 0.02, 7.15], [1.98, 1.97, 7.1], [2.0, 2.07, 9.0], [1.99, 3.97, 9.01], [3.97, 1.98, 9.02], [0.0, 0.01, 11.06], [1.99, 1.97, 11.04], [1.99, 2.09, 13.02], [1.99, 3.95, 13.02], [0.0, 1.97, 13.02], [0.0, 0.01, 15.0], [1.99, 1.97, 15.0], [1.99, 2.09, 16.99], [1.99, 3.95, 16.99], [0.0, 1.97, 16.99], [0.0, 0.01, 18.98], [1.99, 1.97, 18.98], [1.92, 2.1, 20.96], [2.0, 3.94, 20.96], [0.04, 1.97, 20.97], [3.96, 0.02, 23.04], [2.01, 1.97, 22.98], [1.91, 2.09, 24.89], [2.02, 3.89, 24.98], [0.09, 1.93, 24.99], [0.01, 4.06, 7.15], [1.98, 6.01, 7.1], [2.0, 6.11, 9.0], [1.99, 8.01, 9.01], [3.97, 6.02, 9.02], [0.0, 4.05, 11.06], [1.99, 6.01, 11.04], [1.99, 6.13, 13.02], [1.99, 7.99, 13.02], [0.0, 6.01, 13.02], [0.0, 4.05, 15.0], [1.99, 6.01, 15.0], [1.99, 6.13, 16.99], [1.99, 7.99, 16.99], [0.0, 6.01, 16.99], [0.0, 4.05, 18.98], [1.99, 6.01, 18.98], [1.92, 6.13, 20.95], [2.0, 7.97, 20.97], [0.04, 6.0, 20.96], [3.95, 4.03, 23.05], [2.0, 5.97, 22.95], [1.9, 6.14, 24.81], [1.99, 7.93, 24.86], [0.06, 5.99, 24.94], [0.01, 8.1, 7.15], [1.98, 10.04, 7.1], [2.0, 10.15, 9.0], [1.99, 12.04, 9.01], [3.97, 10.06, 9.02], [0.0, 8.09, 11.06], [1.99, 10.05, 11.04], [1.99, 10.16, 13.02], [1.99, 12.03, 13.02], [0.0, 10.05, 13.02], [0.0, 8.09, 15.0], [1.99, 10.05, 15.0], [1.99, 10.16, 16.99], [1.99, 12.03, 16.99], [0.0, 10.05, 16.99], [0.0, 8.09, 18.98], [1.99, 10.05, 18.98], [1.93, 10.19, 20.95], [2.01, 12.02, 20.97], [0.04, 10.05, 20.96], [3.96, 8.08, 23.01], [2.0, 10.06, 22.95], [2.08, 10.16, 24.82], [2.0, 11.95, 24.96], [3.92, 9.98, 24.94], [0.01, 12.13, 7.15], [1.98, 14.08, 7.1], [2.0, 14.19, 9.0], [1.99, 16.08, 9.01], [3.97, 14.09, 9.02], [0.0, 12.13, 11.06], [1.99, 14.09, 11.04], [1.99, 14.2, 13.02], [1.99, 16.07, 13.02], [0.0, 14.09, 13.02], [0.0, 12.13, 15.0], [1.99, 14.09, 15.0], [1.99, 14.2, 16.99], [1.99, 16.07, 16.99], [0.0, 14.09, 16.99], [0.0, 12.13, 18.98], [1.99, 14.09, 18.98], [1.93, 14.21, 20.96], [1.99, 16.04, 20.96], [0.04, 14.07, 20.97], [0.01, 12.14, 23.07], [2.01, 14.09, 22.99], [1.91, 14.26, 24.89], [2.02, 16.05, 24.93], [0.09, 14.08, 24.99], [0.01, 16.17, 7.15], [1.98, 18.12, 7.1], [2.0, 18.23, 9.0], [1.99, 20.12, 9.01], [3.97, 18.13, 9.02], [0.0, 16.17, 11.06], [1.99, 18.12, 11.04], [1.99, 18.24, 13.02], [1.99, 20.1, 13.02], [0.0, 18.13, 13.02], [0.0, 16.16, 15.0], [1.99, 18.13, 15.0], [1.99, 18.24, 16.99], [1.99, 20.1, 16.99], [0.0, 18.13, 16.99], [0.0, 16.16, 18.98], [1.99, 18.13, 18.98], [2.04, 18.26, 20.94], [1.99, 20.1, 20.96], [3.95, 18.12, 20.95], [3.96, 16.15, 23.0], [1.99, 18.12, 22.92], [1.9, 18.23, 24.79], [2.02, 20.01, 24.93], [0.06, 18.08, 24.84], [2.15, 10.22, 50.49], [0.17, 9.12, 49.17], [0.16, 9.12, 46.38], [0.16, 6.86, 45.06], [0.16, 9.11, 41.91], [2.15, 8.0, 40.59], [2.15, 7.99, 37.81], [0.16, 9.1, 36.49], [2.15, 7.98, 33.34], [0.16, 6.88, 32.03], [2.15, 10.26, 29.26], [2.15, 7.98, 27.96], [0.17, 13.59, 50.49], [2.15, 12.49, 49.17], [2.15, 12.48, 46.38], [2.15, 10.22, 45.06], [2.15, 12.47, 41.91], [0.16, 11.37, 40.59], [0.16, 11.36, 37.81], [2.15, 12.46, 36.49], [0.16, 11.35, 33.34], [2.15, 10.25, 32.03], [0.16, 13.56, 29.24], [0.16, 11.33, 27.91], [2.15, 16.95, 50.49], [0.17, 15.85, 49.17], [0.16, 15.85, 46.38], [0.16, 13.58, 45.06], [0.16, 15.84, 41.91], [2.15, 14.73, 40.59], [2.15, 14.72, 37.81], [0.16, 15.83, 36.49], [2.15, 14.71, 33.34], [0.16, 13.61, 32.02], [2.15, 16.96, 29.25], [2.15, 14.67, 27.93], [0.17, 0.13, 50.49], [2.15, 19.22, 49.17], [2.15, 19.21, 46.38], [2.15, 16.95, 45.06], [2.15, 19.2, 41.91], [0.16, 18.1, 40.59], [0.16, 18.09, 37.81], [2.15, 19.19, 36.49], [0.16, 18.08, 33.34], [2.15, 16.97, 32.03], [0.16, 0.19, 29.2], [0.17, 18.08, 27.94], [2.15, 3.49, 50.49], [0.17, 2.39, 49.17], [0.16, 2.39, 46.38], [0.16, 0.13, 45.06], [0.16, 2.38, 41.91], [2.15, 1.27, 40.59], [2.15, 1.26, 37.81], [0.16, 2.37, 36.49], [2.15, 1.25, 33.34], [0.16, 0.17, 32.01], [2.14, 3.56, 29.25], [2.14, 1.31, 27.89], [0.17, 6.86, 50.49], [2.15, 5.76, 49.17], [2.15, 5.75, 46.38], [2.15, 3.49, 45.06], [2.15, 5.74, 41.91], [0.16, 4.64, 40.59], [0.16, 4.63, 37.81], [2.15, 5.73, 36.49], [0.16, 4.62, 33.34], [2.15, 3.52, 32.02], [0.16, 6.88, 29.26], [0.15, 4.63, 27.92]], "largest_force_eV_per_A": 0.079}, "run_times": ["structure search with the learned potential PET-MAD and D3 (197 atoms): 455 s on 16 vCPUs (AMD EPYC).", "r²SCAN+rVV10 potentials and edges of a bulk crystal in our DFT code, 2 runs (4 to 5 atoms): 7 to 8 s each on 16 vCPUs (Intel Xeon).", "HSE06 band edges of a bulk crystal in our DFT code, 2 runs (4 to 5 atoms): 13 to 14 s each on 16 vCPUs (AMD EPYC, Intel Xeon).", "r²SCAN+rVV10 relaxation of a slab in our DFT code, 5 runs (72 to 197 atoms): 36 to 1,690 s each on 16 vCPUs (AMD EPYC).", "r²SCAN+rVV10 single point of a slab in our DFT code, 2 runs (197 atoms): 287 to 354 s each on 60 vCPUs (AMD EPYC).", "r²SCAN+rVV10 single point of a slab in our DFT code, 3 runs (72 to 125 atoms): 56 to 107 s each on 16 vCPUs (AMD EPYC, Intel Xeon)."]}